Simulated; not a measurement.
{"formula": "La2O2(SeO3)", "space_group": "Pc", "property": "Bader charges", "method": {"name": "r²SCAN, with Bader's analysis of the density", "program": "our DFT code", "known_error": "In our tests on over 100 crystals, our DFT code's and VASP's mean charges of an element differed by 0.01 e in the median, and by about 0.3 e at most, in perchlorates, where our DFT code's match a calculation with all the electrons."}, "notes": ["Sites are numbered by element in the order of the structure's list, and are given only where an element's atoms differ by 0.05 e or more.", "A Bader charge is not an oxidation state: in a salt it's usually smaller, and in an alloy it also counts how the atoms share the space.", "Our own script averages the atoms' charges, and gives any maximum of the density on a bond between two like atoms of a non-metal or metalloid to those atoms.", "The remaining notes are on the crystal's structure and ground state.", "The gap in r²SCAN is typically 20 to 30% too narrow, by our tests."], "caution": "The crystal's structure or ground state is in some doubt; see the notes after the results.", "structure": {"cell": {"a": 8.858, "b": 11.278, "c": 5.719, "beta": 108.39}, "sites": [["La", "2a", 0, 0.1097, 0], ["La", "2a", 0.338, 0.1154, 0.6548], ["La", "2a", 0.6402, 0.3838, 0.8163], ["La", "2a", 0.6615, 0.111, 0.3373], ["Se", "2a", 0.3237, 0.3697, 0.1417], ["Se", "2a", 0.9628, 0.3645, 0.4531], ["O", "2a", 0.0286, 0.2518, 0.6532], ["O", "2a", 0.1654, 0.0007, 0.8298], ["O", "2a", 0.2466, 0.261, 0.2734], ["O", "2a", 0.4498, 0.2902, 0.0253], ["O", "2a", 0.4567, 0.4427, 0.3846], ["O", "2a", 0.4938, 0.0119, 0.9921], ["O", "2a", 0.6073, 0.2129, 0.6736], ["O", "2a", 0.8197, 0.4312, 0.5529], ["O", "2a", 0.8339, 0.0018, 0.1665], ["O", "2a", 0.8457, 0.2883, 0.1967]], "relaxed_in": "r²SCAN", "starting_structure": "a guess, made by putting other elements into another crystal's structure, and relaxing or resizing it with learned potentials"}, "values": {"mean_charges_e": {"La": 2.15, "Se": 2.03, "O": -1.27}, "charges_of_unlike_sites_e": {"O1": -1.21, "O2": -1.35, "O3": -1.21, "O4": -1.22, "O5": -1.22, "O6": -1.33, "O7": -1.32, "O8": -1.23, "O9": -1.35, "O10": -1.23}, "mean_basin_volumes_Å3": {"La": 19.5, "Se": 18.3, "O": 15.6}}, "ground_state": {"method": "r²SCAN", "program": "our DFT code", "energy_above_hull_meV_per_atom": 8, "magnetic_order": "none"}, "notes_on_the_results": {"notes": ["The remaining notes are on the crystal's structure and ground state.", "The crystal lies 8 meV per atom above another structure of this formula, one from our own calculations in space group Cmc2_1."]}, "run_times": {"this_property": ["Our DFT code, r²SCAN single point with Bader charges (32 atoms, 80 k-points): 45 s on 16 vCPUs (AMD EPYC)."]}}